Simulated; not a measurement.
{"material": "P6/mmm YGa₂(11-20) on C2/m Gd₃BiO₃(20-1)", "family": "metals on semiconductors and insulators", "design": {"substrate": "Gd3BiO3", "film": "YGa2", "fit": 1}, "method": "One abrupt interface between two stoichiometric slabs in vacuum, at 0 K, with the film strained to the substrate. Indices are on the axes of each space group's standard setting. Each crystal was relaxed beforehand in r²SCAN+rVV10 in VASP. The learned potential PET-MAD ranked its faces and endings, and with D3 chose the arrangement, and but for magnetic metals and some other magnets set the film's thinning and inner displacements and each slab's far face, which DFT holds as they are. r²SCAN+rVV10 in our DFT code (PAW, 480 eV, dipole correction) relaxed up to 6 Å on each side of the interface, and the same atoms of each slab alone, for up to three pairs of endings. The values are those of the pair with the highest work of separation less the cost of its two cuts, which is the potential's less what the bare slabs gain in DFT. Band edges are those of the unstrained bulk crystals in HSE06, plus any spin–orbit shift from r²SCAN in VASP, lined up by the atoms' potentials in each slab's middle, and followed to the interface along any field there.", "check_against_measurements": {"summary": "The barriers were compared with published measurements on 249 pairs, whatever face was measured and with a pair's two barriers related by its measured gap, and were 0.45 eV off for electrons and 0.53 for holes (root mean square), with the largest misses on wide gaps. Their differences between two substrates under one metal beat predicting none, though for electrons only narrowly without the gaps of over 5 eV, but those between two metals on one substrate didn't: they were 0.44 eV off against 0.38, though 70% of those measured at 0.2 eV or more had the right sign. The works were compared with those of 62 pairs, mostly from liquid drops on ceramics or glass and then raised by 28% (the median by which the solid metals' calculated surface energies exceed their liquids' measured surface tensions), and were 0.76 J/m² too high on average, most of all on nitrides, SiC and diamond, and their differences were worse than predicting none (1.04 against 0.54 J/m²). The dipole is unchecked. Where two metals' barriers were calculated to differ by 0.65 eV or more, the measured difference was typically a third of that, so a ranking of metals is the calculation's, and may not hold in real contacts. The 25 electron barriers that were calculated at 0.6 eV or less, with 1.5 eV or more for holes, were 0.5 eV too low on average. About a fifth of the library was added after this comparison: most of its magnets, ordered alloys and semimetals, every crystal of over 24 atoms, and those with Pr, Nd or a noble gas. Eleven electron barriers with those metals, seven of them Cr's, were then 0.77 eV off, or 0.43 without Cr on BN, which was 2.2 eV too low. Three more were stopped unfinished.", "properties": {"electron barrier": {"bar": "missed, with an error in a change of substrate of 0.63 eV, against a bar of 0.40 and 1.31 for predicting no change", "least_change_taken_as_resolved": "0.65 eV"}, "hole barrier": {"bar": "missed, with an error in a change of substrate of 0.80 eV, against a bar of 0.40 and 1.71 for predicting no change", "least_change_taken_as_resolved": "0.8 eV"}}, "failed": {"a barrier's change between two metals on one substrate": "an error of 0.44 eV, against a bar of 0.40 and 0.38 for predicting no change", "work of separation": "an error in a change of 1.04 J/m², against a bar of 0.45 and 0.54 for predicting no change"}}, "known_limit": "Against measurements of liquid metals on crystals with a gap, this method's works of separation did worse than predicting no change. They are those of ideal, clean faces, and can be many times the measured ones, above all on diamond, SiC and nitrides. Where our DFT code holds a lanthanide's 4f shell in the core, it uses pslibrary's PAW files with an added f projector. That projector was set by agreement with VASP, so a repeat in VASP isn't wholly independent.", "warnings": ["Spin–orbit coupling may close or invert Gd₃BiO₃'s gap, which these edges don't allow for, so they may be out by a few tenths of an eV.", "The 4f electrons of Gd are held in the core, as for a trivalent atom, by pslibrary's PAW files with an added f projector that was set by agreement with VASP.", "Nothing tests how far the two crystals would react in time, or whether this interface could be grown. Other faces, endings or oxygen contents can give very different values."], "caution": "Some of these results are doubtful; see the notes after them.", "substrate": {"formula": "Gd3BiO3", "space_group": "C2/m", "lattice_lengths_A": [13.196, 3.935, 11.794], "face": "(20-1)", "cells_in_the_ending": 1, "outer_planes_before_relaxing": "Bi, Gd at 0.6 Å, O at 0.9 Å, Gd at 1.6 Å", "on_the_relaxed_bare_face": "each element's outermost atom lies at a depth of 0.0 Å for Bi, 1.0 Å for Gd and 2.0 Å for O", "hse06_gap_eV": 0.62, "r2scan_rvv10_gap_without_spin_orbit_coupling_eV": 0.48, "spin_orbit_coupling_included": true, "bare_ionisation_energy_eV": 4.1, "bare_electron_affinity_eV": 3.48}, "film": {"formula": "YGa2", "space_group": "P6/mmm", "lattice_lengths_A": [4.164, 4.164, 4.111], "face": "(11-20)", "cells_in_the_ending": 1, "outer_planes_before_relaxing": "YGa₂, YGa₂ at 2.1 Å", "on_the_relaxed_bare_face": "each element's outermost atom lies at a depth of 0.0 Å for Ga and 0.2 Å for Y", "note": "The lattice lengths are the unstrained crystal's, and the bare levels the strained film's.", "bare_work_function_eV": 4.31}, "fit": "3 cells of YGa₂(11-20) on 2 of Gd₃BiO₃(20-1), with [0001] along [010], in 81.8 Å² and 166 atoms; the film is strained by −3.9% and −4.3% in the plane and +2.6% along its normal", "values": {"electron_barrier_eV": 0.89, "hole_barrier_eV": -0.27, "work_of_separation_J_per_m2": 1.7, "shortest_distance_across_A": 2.62, "interface_dipole_eV": -0.07}, "standard_errors": {"electron_barrier_eV": 0.27, "hole_barrier_eV": 0.27, "interface_dipole_eV": 0.27}, "definitions": {"electron_barrier_eV": "The substrate's conduction edge less the Fermi level.", "hole_barrier_eV": "The Fermi level less the substrate's valence edge.", "work_of_separation_J_per_m2": "The energy to part the interface into two relaxed slabs, with the film still strained.", "shortest_distance_across_A": "The shortest distance between an atom of the substrate and one of the film.", "interface_dipole_eV": "How far joining raises the film's levels against the substrate's, from where a common vacuum level puts them.", "standard_errors": "Rough allowances for tied endings, a field in a slab, charge in r²SCAN's bands or a semimetal's gap on the k-mesh. They aren't statistical, and leave out the method's own error."}, "search": ["the learned potential PET-MAD, with D3's dispersion, relaxed 32 placings, and has a work of separation of 1.76 J/m² for this one", "Gd₃BiO₃ ends, before relaxing and in one cell of its face, in Bi, Gd at 0.6 Å, O at 0.9 Å, Gd at 1.6 Å", "YGa₂ ends, before relaxing and in one cell of its face, in YGa₂, YGa₂ at 2.1 Å", "the potential has no spin, and was given Y in place of Gd"], "other_endings": [], "bonding": "shortest distance across 2.62 Å (Ga–Bi, the film's atom first); contacts within 1.17 times their covalent radii and 0.7 Å of both atoms' shortest: Ga–Bi 3.7 per nm² at 2.62–2.79 Å, Ga–Gd 6.1 per nm² at 2.84–3.70 Å, Y–Bi 3.7 per nm² at 3.07–3.26 Å, Y–Gd 2.4 per nm² at 3.43–3.81 Å", "structure": {"cell_A": [[3.935, 0.0, 0.0], [0.0, 20.799, 0.0], [0.0, 0.0, 51.84]], "symbols": "Bi Gd O Gd Gd O O O O Gd Gd O Gd Bi Bi Gd O Gd Gd O O O O Gd Gd O Gd Bi Bi Gd O Gd Gd O O O O Gd Gd O Gd Bi Bi Gd O Gd Gd O O O O Gd Gd O Gd Bi Bi Gd O Gd Gd O O O O Gd Gd O Gd Bi Bi Gd O Gd Gd O O O O Gd Gd O Gd Bi Bi Gd O Gd Gd O O O O Gd Gd O Gd Bi Bi Gd O Gd Gd O O O O Gd Gd O Gd Bi Y Ga Ga Y Ga Ga Y Ga Ga Y Ga Ga Y Ga Ga Y Ga Ga Y Ga Ga Y Ga Ga Y Ga Ga Y Ga Ga Y Ga Ga Y Ga Ga Y Ga Ga Y Ga Ga Y Ga Ga Y Ga Ga Y Ga Ga Y Ga Ga", "substrate_atoms": 112, "positions_from_the_learned_potential_A": [[3.93, 5.58, 6.71], [0.0, 8.94, 7.79], [1.97, 8.7, 8.74], [1.97, 2.78, 8.56], [1.97, 6.37, 9.25], [1.97, 0.37, 9.01], [0.0, 2.41, 9.48], [1.97, 4.32, 10.05], [0.0, 6.46, 10.39], [0.0, 0.25, 10.19], [0.0, 4.11, 11.12], [1.97, 8.94, 11.82], [0.0, 7.79, 12.1], [1.97, 1.78, 12.66], [1.97, 5.6, 13.44], [1.97, 9.99, 14.0], [0.0, 8.88, 14.3], [0.0, 3.25, 15.03], [0.0, 7.0, 15.67], [3.93, 0.78, 15.88], [1.97, 3.02, 16.13], [3.93, 4.96, 16.53], [1.97, 7.2, 16.79], [1.97, 0.98, 17.0], [1.97, 4.73, 17.63], [3.93, 9.5, 18.36], [1.97, 8.39, 18.67], [0.0, 2.38, 19.23], [3.93, 6.2, 20.01], [1.97, 0.19, 20.57], [1.97, 9.48, 20.87], [1.97, 3.85, 21.6], [1.97, 7.61, 22.24], [1.97, 1.38, 22.45], [0.0, 3.63, 22.7], [1.97, 5.56, 23.1], [0.0, 7.81, 23.36], [0.0, 1.58, 23.57], [3.93, 5.34, 24.2], [1.97, 10.11, 24.93], [0.0, 9.0, 25.24], [1.97, 2.99, 25.8], [1.97, 6.81, 26.58], [0.0, 0.77, 27.03], [3.93, 10.05, 27.36], [0.01, 4.46, 28.25], [3.93, 8.33, 28.97], [0.01, 2.04, 28.84], [1.98, 4.19, 29.34], [0.0, 6.17, 29.8], [1.96, 8.2, 30.09], [1.98, 2.0, 29.87], [1.97, 5.94, 30.78], [1.99, 20.59, 30.47], [1.96, 9.94, 31.41], [0.05, 2.93, 32.23], [1.96, 15.98, 6.71], [1.97, 19.34, 7.79], [0.0, 19.1, 8.74], [0.0, 13.17, 8.56], [3.93, 16.77, 9.25], [0.0, 10.77, 9.01], [1.97, 12.81, 9.48], [0.0, 14.72, 10.05], [1.97, 16.86, 10.39], [1.97, 10.65, 10.19], [1.97, 14.51, 11.12], [0.0, 19.34, 11.82], [1.97, 18.19, 12.1], [0.0, 12.18, 12.66], [3.93, 16.0, 13.44], [3.93, 20.39, 14.0], [1.97, 19.28, 14.3], [1.97, 13.65, 15.03], [1.97, 17.4, 15.67], [1.97, 11.18, 15.88], [0.0, 13.42, 16.13], [1.97, 15.36, 16.53], [0.0, 17.6, 16.79], [0.0, 11.38, 17.0], [3.93, 15.13, 17.63], [1.97, 19.9, 18.36], [0.0, 18.79, 18.67], [1.97, 12.78, 19.23], [1.97, 16.6, 20.01], [3.93, 10.59, 20.57], [0.0, 19.88, 20.87], [0.0, 14.25, 21.6], [-0.0, 18.01, 22.24], [3.93, 11.78, 22.45], [1.97, 14.03, 22.7], [3.93, 15.96, 23.1], [1.97, 18.21, 23.36], [1.97, 11.98, 23.57], [1.97, 15.74, 24.2], [3.93, 20.51, 24.93], [1.97, 19.4, 25.24], [0.0, 13.39, 25.8], [3.93, 17.21, 26.58], [1.97, 11.17, 27.02], [1.97, 20.46, 27.37], [1.97, 14.93, 28.14], [1.98, 18.74, 29.01], [1.96, 12.48, 28.79], [0.0, 14.66, 29.22], [1.97, 16.57, 29.72], [0.01, 18.53, 30.11], [3.93, 12.54, 29.81], [3.93, 16.31, 30.73], [3.92, 10.31, 30.43], [0.02, 20.11, 31.59], [1.96, 13.64, 32.02], [0.09, 4.53, 44.84], [2.06, 6.77, 45.13], [2.06, 2.29, 45.12], [0.09, 1.07, 42.79], [2.05, 3.33, 42.81], [2.06, 5.74, 42.81], [0.09, 4.53, 40.64], [2.06, 6.82, 40.63], [2.06, 2.25, 40.63], [0.09, 1.06, 38.49], [2.04, 3.37, 38.51], [2.07, 5.72, 38.49], [0.09, 4.56, 36.4], [2.04, 6.77, 36.33], [2.06, 2.26, 36.39], [0.09, 7.97, 34.38], [2.03, 3.4, 34.13], [2.05, 5.81, 34.01], [0.09, 18.4, 44.84], [2.06, 20.64, 45.13], [2.06, 16.16, 45.12], [0.09, 14.93, 42.79], [2.05, 17.19, 42.81], [2.06, 19.61, 42.81], [0.09, 18.4, 40.64], [2.06, 20.68, 40.63], [2.06, 16.12, 40.63], [0.1, 14.95, 38.45], [2.06, 17.19, 38.41], [2.05, 19.54, 38.52], [0.09, 18.41, 36.25], [2.05, 20.63, 36.39], [2.08, 16.21, 36.13], [0.08, 1.05, 34.61], [2.05, 17.25, 33.66], [2.04, 19.72, 34.03], [0.09, 11.47, 44.84], [2.06, 13.7, 45.13], [2.06, 9.22, 45.12], [0.09, 8.0, 42.79], [2.05, 10.26, 42.81], [2.06, 12.68, 42.81], [0.09, 11.47, 40.64], [2.06, 13.75, 40.63], [2.06, 9.19, 40.63], [0.1, 7.99, 38.5], [2.05, 10.31, 38.53], [2.09, 12.67, 38.48], [0.11, 11.43, 36.44], [1.99, 13.8, 36.34], [2.09, 9.14, 36.44], [0.09, 14.91, 34.26], [2.04, 10.12, 34.25], [2.3, 12.47, 34.35]], "relaxed_positions_A": [[3.93, 5.58, 6.71], [0.0, 8.94, 7.79], [1.97, 8.7, 8.74], [1.97, 2.78, 8.56], [1.97, 6.37, 9.25], [1.97, 0.37, 9.01], [0.0, 2.41, 9.48], [1.97, 4.32, 10.05], [0.0, 6.46, 10.39], [0.0, 0.25, 10.19], [0.0, 4.11, 11.12], [1.97, 8.94, 11.82], [0.0, 7.79, 12.1], [1.97, 1.78, 12.66], [1.97, 5.6, 13.44], [1.97, 9.99, 14.0], [0.0, 8.88, 14.3], [0.0, 3.25, 15.03], [0.0, 7.0, 15.67], [3.93, 0.78, 15.88], [1.97, 3.02, 16.13], [3.93, 4.96, 16.53], [1.97, 7.2, 16.79], [1.97, 0.98, 17.0], [1.97, 4.73, 17.63], [3.93, 9.5, 18.36], [1.97, 8.39, 18.67], [0.0, 2.38, 19.23], [3.93, 6.2, 20.01], [1.97, 0.19, 20.57], [1.97, 9.48, 20.87], [1.97, 3.85, 21.6], [1.97, 7.61, 22.24], [1.97, 1.38, 22.45], [0.0, 3.63, 22.7], [1.97, 5.56, 23.1], [0.0, 7.81, 23.36], [0.0, 1.58, 23.57], [3.93, 5.34, 24.2], [1.97, 10.11, 24.93], [0.0, 9.0, 25.24], [1.97, 2.99, 25.8], [1.97, 6.81, 26.58], [0.0, 0.78, 27.04], [3.94, 10.06, 27.42], [0.01, 4.47, 28.2], [3.94, 8.32, 29.01], [0.01, 2.05, 28.87], [1.98, 4.18, 29.34], [0.01, 6.15, 29.82], [1.97, 8.18, 30.21], [1.98, 1.96, 29.89], [1.97, 5.87, 30.83], [1.98, 20.54, 30.57], [1.97, 10.01, 31.49], [0.03, 3.04, 32.24], [1.96, 15.98, 6.71], [1.97, 19.34, 7.79], [0.0, 19.1, 8.74], [0.0, 13.17, 8.56], [3.93, 16.77, 9.25], [0.0, 10.77, 9.01], [1.97, 12.81, 9.48], [0.0, 14.72, 10.05], [1.97, 16.86, 10.39], [1.97, 10.65, 10.19], [1.97, 14.51, 11.12], [0.0, 19.34, 11.82], [1.97, 18.19, 12.1], [0.0, 12.18, 12.66], [3.93, 16.0, 13.44], [3.93, 20.39, 14.0], [1.97, 19.28, 14.3], [1.97, 13.65, 15.03], [1.97, 17.4, 15.67], [1.97, 11.18, 15.88], [0.0, 13.42, 16.13], [1.97, 15.36, 16.53], [0.0, 17.6, 16.79], [0.0, 11.38, 17.0], [3.93, 15.13, 17.63], [1.97, 19.9, 18.36], [0.0, 18.79, 18.67], [1.97, 12.78, 19.23], [1.97, 16.6, 20.01], [3.93, 10.59, 20.57], [0.0, 19.88, 20.87], [0.0, 14.25, 21.6], [0.0, 18.01, 22.24], [3.93, 11.78, 22.45], [1.97, 14.03, 22.7], [3.93, 15.96, 23.1], [1.97, 18.21, 23.36], [1.97, 11.98, 23.57], [1.97, 15.74, 24.2], [3.93, 20.51, 24.93], [1.97, 19.4, 25.24], [0.0, 13.39, 25.8], [3.93, 17.21, 26.58], [1.97, 11.16, 27.04], [1.97, 20.5, 27.44], [1.98, 14.95, 28.09], [1.98, 18.72, 29.01], [1.98, 12.5, 28.79], [0.01, 14.67, 29.2], [1.98, 16.55, 29.74], [0.01, 18.51, 30.16], [3.94, 12.55, 29.8], [3.94, 16.27, 30.77], [3.94, 10.29, 30.49], [0.01, 20.06, 31.7], [1.99, 13.69, 32.03], [0.06, 4.55, 44.89], [2.02, 6.79, 45.18], [2.02, 2.31, 45.17], [0.06, 1.09, 42.84], [2.01, 3.35, 42.86], [2.02, 5.77, 42.86], [0.06, 4.56, 40.69], [2.02, 6.84, 40.68], [2.02, 2.28, 40.68], [0.05, 1.09, 38.55], [2.02, 3.39, 38.56], [2.02, 5.73, 38.57], [0.06, 4.6, 36.48], [2.02, 6.8, 36.41], [2.02, 2.29, 36.41], [0.06, 7.99, 34.5], [2.0, 3.46, 34.16], [2.02, 5.87, 34.05], [0.06, 18.42, 44.89], [2.02, 20.66, 45.18], [2.02, 16.18, 45.17], [0.06, 14.96, 42.84], [2.01, 17.21, 42.86], [2.02, 19.63, 42.86], [0.06, 18.42, 40.69], [2.02, 20.71, 40.68], [2.02, 16.14, 40.68], [0.05, 14.97, 38.51], [2.02, 17.22, 38.46], [2.02, 19.57, 38.55], [0.05, 18.45, 36.29], [2.02, 20.68, 36.44], [2.01, 16.2, 36.21], [0.05, 1.08, 34.61], [2.03, 17.25, 33.77], [2.01, 19.71, 34.14], [0.06, 11.49, 44.89], [2.02, 13.72, 45.18], [2.02, 9.25, 45.17], [0.06, 8.02, 42.84], [2.01, 10.28, 42.86], [2.02, 12.7, 42.86], [0.06, 11.49, 40.69], [2.02, 13.77, 40.68], [2.02, 9.21, 40.68], [0.06, 8.02, 38.57], [2.03, 10.34, 38.58], [2.01, 12.69, 38.53], [0.05, 11.46, 36.5], [2.04, 13.81, 36.39], [2.02, 9.18, 36.51], [0.05, 14.9, 34.32], [2.04, 10.12, 34.33], [1.96, 12.47, 34.35]], "largest_force_eV_per_A": 0.082}, "notes_on_the_results": {"warnings": ["Alone, the slab of Gd₃BiO₃ has states deep in its gap, as a face that isn't fully reconstructed does. Its bare levels, the dipole and the work may therefore be far from a real surface's, and so may the line-up where the crystals hardly bond.", "A negative barrier's size isn't reliable, since the edges were corrected after the charge had settled, and the k-mesh misses the band's extremum. It means that there is little or no barrier, and that the other is about the gap.", "Relaxation hadn't settled in the joined cell (0.08 eV/Å)."]}, "run_times": ["structure search with the learned potential PET-MAD and D3 (166 atoms): 187 s on 16 vCPUs (Intel Xeon).", "r²SCAN+rVV10 potentials and edges of a bulk crystal in our DFT code (14 atoms): 13 s on 16 vCPUs (Intel Xeon).", "HSE06 band edges of a bulk crystal in our DFT code (14 atoms): 165 s on 16 vCPUs (Intel Xeon).", "r²SCAN+rVV10 relaxation of a slab in our DFT code, 4 runs (112 to 166 atoms): 1,616 to 18,789 s each on 16 vCPUs (AMD EPYC, Intel Xeon).", "r²SCAN+rVV10 single point of a slab in our DFT code (166 atoms): 2,033 s on 60 vCPUs (Intel Xeon).", "r²SCAN+rVV10 single point of a slab in our DFT code (112 atoms): 1,278 s on 16 vCPUs (Intel Xeon).", "r²SCAN+rVV10 relaxation of a slab in our DFT code (54 atoms): 45 s on 16 vCPUs (AMD EPYC).", "r²SCAN+rVV10 single point of a slab in our DFT code (54 atoms): 70 s on 16 vCPUs (Intel Xeon)."]}